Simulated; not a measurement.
{"series": "Ordered monolayers: R = pentafluorophenyl; bare Ta(110); 3.26 molecules per nm²", "what_changes": "the head", "about": "These values are gathered from the members' own records, and the series may have further members that aren't given here. A pair of members is compared in the methods that have both. The methods disagree on it if two put it in opposite orders, each by more than any stated margin, and it's otherwise too close to tell if one is within that margin. Signs are counted likewise. A percentage is null where the mean size is within the margin. Agreement between methods doesn't show that they're right.", "quantities": [{"quantity": "the energy of the equation, per molecule, in eV", "methods_and_checks": ["Plane-wave PAW DFT in VASP 6.6.1, at 0 K with no vibrations. rev-vdW-DF2 relaxed the structures, and r²SCAN+rVV10, optB88-vdW and BEEF-vdW are single points on those. These calculations missed our marks against measured monolayers, as their changes of work function are off by 69 to 87%, mostly too negative, and their energies are unchecked. A second, harder search of 55 random layers found a packing over 0.1 eV lower for 3 of them, by up to 0.3 eV (16%). It moved their changes of work function, which depend strongly on the packing, by about 0.14 eV (12%) on average, and by up to 1.6 eV."], "members": [{"member": "R–COOH → RCOO* + ½ H₂", "note": "A carboxylate has bent over, and binds through its carbon too, with two single C–O bonds. Its dipole is unlike the upright form's.", "rev-vdW-DF2": -4.06, "r²SCAN+rVV10": -4.53, "optB88-vdW": -4.29, "BEEF-vdW": -3.57}, {"member": "R–PO(OH)₂ → RPO₃H* + ½ H₂", "note": "Another packing fell 1.03 eV a molecule lower in rev-vdW-DF2, as its C–F bond parted, so this layer may not last.", "rev-vdW-DF2": -3.59, "r²SCAN+rVV10": -4.04, "optB88-vdW": -3.86, "BEEF-vdW": -3.11}, {"member": "R–SH → RS* + ½ H₂", "note": "A ring has leant over, and binds the metal through its own carbons, so its values are unlike an upright layer's, which in BEEF-vdW is often the lower.", "rev-vdW-DF2": -3.38, "r²SCAN+rVV10": -3.86, "optB88-vdW": -3.28, "BEEF-vdW": -2.62}], "agreement": {"margin": 0.1, "all methods": {"on_each_member's_sign": {"agree": 3, "disagree": 0}, "on_each_pair's_order": {"agree": 3, "disagree": 0}}, "r²SCAN+rVV10 against rev-vdW-DF2": {"on_each_member's_sign": {"agree": 3, "disagree": 0}, "on_each_pair's_order": {"agree": 3, "disagree": 0}, "mean_difference": -0.467, "mean_absolute_difference_as_percent_of_the_mean_size": 12.7, "mean_absolute_difference_in_changes_between_members_as_percent_of_their_mean_size": 4.4}, "optB88-vdW against rev-vdW-DF2": {"on_each_member's_sign": {"agree": 3, "disagree": 0}, "on_each_pair's_order": {"agree": 3, "disagree": 0}, "mean_difference": -0.133, "mean_absolute_difference_as_percent_of_the_mean_size": 5.4, "mean_absolute_difference_in_changes_between_members_as_percent_of_their_mean_size": 54.4}, "BEEF-vdW against rev-vdW-DF2": {"on_each_member's_sign": {"agree": 3, "disagree": 0}, "on_each_pair's_order": {"agree": 3, "disagree": 0}, "mean_difference": 0.577, "mean_absolute_difference_as_percent_of_the_mean_size": 15.7, "mean_absolute_difference_in_changes_between_members_as_percent_of_their_mean_size": 41.2}}}, {"quantity": "the change of work function, in eV", "methods_and_checks": ["Plane-wave PAW DFT in VASP 6.6.1, at 0 K with no vibrations. rev-vdW-DF2 relaxed the structures, and r²SCAN+rVV10, optB88-vdW and BEEF-vdW are single points on those. These calculations missed our marks against measured monolayers, as their changes of work function are off by 69 to 87%, mostly too negative, and their energies are unchecked. A second, harder search of 55 random layers found a packing over 0.1 eV lower for 3 of them, by up to 0.3 eV (16%). It moved their changes of work function, which depend strongly on the packing, by about 0.14 eV (12%) on average, and by up to 1.6 eV."], "members": [{"member": "R–COOH → RCOO* + ½ H₂", "note": "A carboxylate has bent over, and binds through its carbon too, with two single C–O bonds. Its dipole is unlike the upright form's.", "rev-vdW-DF2": 0.01, "r²SCAN+rVV10": -0.16, "optB88-vdW": 0.09, "BEEF-vdW": 0.13}, {"member": "R–PO(OH)₂ → RPO₃H* + ½ H₂", "note": "Another packing fell 1.03 eV a molecule lower in rev-vdW-DF2, as its C–F bond parted, so this layer may not last.", "rev-vdW-DF2": -1.17, "r²SCAN+rVV10": -1.44, "optB88-vdW": -1.11, "BEEF-vdW": -1.07}, {"member": "R–SH → RS* + ½ H₂", "note": "A ring has leant over, and binds the metal through its own carbons, so its values are unlike an upright layer's, which in BEEF-vdW is often the lower.", "rev-vdW-DF2": 0.48, "r²SCAN+rVV10": 0.3, "optB88-vdW": 0.56, "BEEF-vdW": 0.63}], "agreement": {"margin": 0.3, "all methods": {"on_each_member's_sign": {"agree": 1, "disagree": 0, "too_close_to_tell": 2}, "on_each_pair's_order": {"agree": 3, "disagree": 0}}, "r²SCAN+rVV10 against rev-vdW-DF2": {"on_each_member's_sign": {"agree": 1, "disagree": 0, "too_close_to_tell": 2}, "on_each_pair's_order": {"agree": 3, "disagree": 0}, "mean_difference": -0.207, "mean_absolute_difference_as_percent_of_the_mean_size": 37.3, "mean_absolute_difference_in_changes_between_members_as_percent_of_their_mean_size": 6.1}, "optB88-vdW against rev-vdW-DF2": {"on_each_member's_sign": {"agree": 2, "disagree": 0, "too_close_to_tell": 1}, "on_each_pair's_order": {"agree": 3, "disagree": 0}, "mean_difference": 0.0733, "mean_absolute_difference_as_percent_of_the_mean_size": 13.3, "mean_absolute_difference_in_changes_between_members_as_percent_of_their_mean_size": 1.2}, "BEEF-vdW against rev-vdW-DF2": {"on_each_member's_sign": {"agree": 2, "disagree": 0, "too_close_to_tell": 1}, "on_each_pair's_order": {"agree": 3, "disagree": 0}, "mean_difference": 0.123, "mean_absolute_difference_as_percent_of_the_mean_size": 22.3, "mean_absolute_difference_in_changes_between_members_as_percent_of_their_mean_size": 3.0}}}]}